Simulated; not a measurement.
{"formula": "Ti5FeSb3", "space_group": "P6_3/mcm", "property": "plasma frequency and Fermi velocity", "method": {"name": "r²SCAN", "program": "The DFT code and BoltzTraP2 26.3.1", "known_error": "In our tests on 28 metals, its plasma frequencies missed the measured ones by 13% in the median and were mostly too high, most of all in the magnets Fe and FeSn, at 1.7 and 2.6 times the measured."}, "notes": ["BoltzTraP2 interpolated the bands from 952 irreducible k-points. The sums over the Fermi surface are at 300 K, without spin–orbit coupling. The plasma frequency is Drude's, unscreened. All electrons are taken to have one mean free path λ, which isn't calculated. Correlations that make electrons heavier are left out.", "These are the figures of the magnetic order that is given, and can change much with that order.", "The remaining notes are on the crystal's structure and ground state.", "r²SCAN can give a metal moments that are too large, or that the real one lacks, and can choose the wrong order."], "values": {"plasma_frequency_eV": 2.22, "rms_fermi_velocity_1e5_m_per_s": 2.12, "resistivity_times_mean_free_path_1e-16_ohm_m2": 24.4, "lowest_plasma_frequency_eV": 1.77, "highest_plasma_frequency_eV": 2.92, "resistivity_times_mean_free_path_along_best_axis_1e-16_ohm_m2": 16.4, "resistivity_times_mean_free_path_along_worst_axis_1e-16_ohm_m2": 32.2, "spin_polarisation_of_current_percent": 21}, "structure": {"cell": {"a": 8.171, "c": 5.467}, "sites": [["Ti", "4d", "1/3", "2/3", 0], ["Ti", "6g", 0.2669, 0, 0.25], ["Fe", "2b", 0, 0, 0], ["Sb", "6g", 0.6176, 0, 0.25]], "relaxed_in": "r²SCAN", "starting_structure": "a guess, made by putting other elements into another crystal's structure, and relaxing or resizing it with learned potentials"}, "ground_state": {"method": "r²SCAN", "program": "dft", "energy_above_hull_meV_per_atom": 0, "magnetic_order": "ferromagnetic"}, "notes_on_the_results": {"notes": ["The plasma frequency is 1.77 eV in the ab plane and 2.92 along c, with a root mean square of 2.22.", "The resistivity times λ is 32.2 × 10⁻¹⁶ Ω m² in the ab plane and 16.4 along c, with a harmonic mean of 24.4.", "The mean plasma frequency is 1.73 eV for the majority spin and 1.39 eV for the minority spin, which add in squares. In these sums the two spins have 0.52 and 0.22 states per eV and atom, with root-mean-square velocities of 1.97 and 2.44 × 10⁵ m/s. With one relaxation time, the current's spin polarisation is 21%, in favour of the majority spin."]}, "run_times": {"this_property": ["r²SCAN single point with band energies, 10 runs (18 atoms, 360 k-points, spin-polarised): from 32 s (bands at 35 k-points) to 94 s (bands at 320 k-points) on 16 vCPUs (AMD EPYC), summing to 12 min.", "BoltzTraP2, band interpolation and Boltzmann transport, 5 runs (18 atoms, 19 bands): from 3 s (35 irreducible k-points) to 12 s (952 irreducible k-points) on 4 vCPUs (AMD EPYC), summing to 29 s.", "Together these used 3.3 vCPU-hours."]}}